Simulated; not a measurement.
{"material": "P-3m1 SrZn₂P₂(0001) on Fm-3m ZrO₂(111)", "family": "junctions of semiconductors and insulators", "design": {"substrate": "ZrO2 Fm-3m", "film": "SrZn2P2", "fit": 1}, "method": "One abrupt interface between two stoichiometric slabs in vacuum, at 0 K, with the film strained to the substrate. Indices are on the axes of each space group's standard setting. Each crystal was relaxed beforehand in r²SCAN+rVV10 in VASP. The learned potential PET-MAD ranked its faces and endings, and with D3 chose the arrangement, and but for magnetic metals and some other magnets set the film's thinning and inner displacements and each slab's far face, which DFT holds as they are. r²SCAN+rVV10 in our DFT code (PAW, 480 eV, dipole correction) relaxed up to 6 Å on each side of the interface, and the same atoms of each slab alone, for up to three pairs of endings. The values are those of the pair with the highest work of separation less the cost of its two cuts, which is the potential's less what the bare slabs gain in DFT. Band edges are those of the unstrained bulk crystals in HSE06, plus any spin–orbit shift from r²SCAN in VASP, lined up by the atoms' potentials in each slab's middle, and followed to the interface along any field there.", "check_against_measurements": {"summary": "The valence offsets were compared with published measurements on 103 pairs, whatever face was measured, and the conduction offsets on 40, many of them derived from measured gaps. They were 0.91 and 0.93 eV off (root mean square). Half of the valence offsets were within 0.38 eV, but 19 missed by over 1 eV, and the worst by 3.9 eV. Sorted afterwards, those with a face that is said to be made neutral by a partly filled plane, or with a warning of a field, did no better than predicting no change, and those with a gap of over 6 eV were about 1.2 eV off. The work and the dipole are unchecked. About a fifth of the library was added after this comparison: most of its magnets, ordered alloys and semimetals, every crystal of over 24 atoms, and those with Pr, Nd or a noble gas.", "properties": {"valence offset": {"bar": "missed, with a mean error in a change of 0.92 eV, against a bar of 0.35 and 1.76 for predicting no change", "least_change_taken_as_resolved": "0.95 eV"}, "conduction offset": {"bar": "missed, with a mean error in a change of 0.70 eV, against a bar of 0.35 and 1.42 for predicting no change", "least_change_taken_as_resolved": "0.95 eV"}}}, "known_limit": "Our DFT code often warns that a k-mesh, which is shifted off Γ, lacks the crystal's symmetry. For 107 bulk crystals with that warning, the HSE06 gaps were within 0.1 eV of VASP's. Its effect on the slabs is untested.", "warnings": ["Nothing tests how far the two crystals would react in time, or whether this interface could be grown. Other faces, endings or oxygen contents can give very different values."], "substrate": {"formula": "ZrO2", "space_group": "Fm-3m", "lattice_lengths_A": [5.081, 5.081, 5.081], "face": "(111)", "cells_in_the_ending": 1, "outer_planes_before_relaxing": "O, Zr at 0.7 Å, O at 1.5 Å, O at 2.9 Å", "on_the_relaxed_bare_face": "each element's outermost atom lies at a depth of 0.0 Å for O and 0.8 Å for Zr", "hse06_gap_eV": 5.0, "r2scan_rvv10_gap_without_spin_orbit_coupling_eV": 3.89, "spin_orbit_coupling_included": true, "bare_ionisation_energy_eV": 7.88, "bare_electron_affinity_eV": 2.89}, "film": {"formula": "SrZn2P2", "space_group": "P-3m1", "lattice_lengths_A": [4.068, 4.068, 7.079], "face": "(0001)", "cells_in_the_ending": 1, "outer_planes_before_relaxing": "Zn, P at 0.7 Å, Sr at 2.6 Å", "on_the_relaxed_bare_face": "each element's outermost atom lies at a depth of 0.0 Å for Zn, 0.3 Å for P and 2.4 Å for Sr", "note": "The lattice lengths are the unstrained crystal's, and the bare levels the strained film's.", "hse06_gap_eV": 1.45, "r2scan_rvv10_gap_without_spin_orbit_coupling_eV": 1.05, "spin_orbit_coupling_included": true, "bare_ionisation_energy_eV": 5.03, "bare_electron_affinity_eV": 3.58}, "fit": "3 cells of SrZn₂P₂(0001) on 4 of ZrO₂(111), with [01-10] along [10-1], in 44.7 Å² and 144 atoms; the film is strained by +2.0% and +2.0% in the plane and −1.0% along its normal", "values": {"valence_offset_eV": 3.65, "conduction_offset_eV": 0.1, "work_of_separation_J_per_m2": 0.57, "shortest_distance_across_A": 2.03, "interface_dipole_eV": 0.79, "alignment": "between types I and II, as the two conduction edges are nearly level"}, "standard_errors": {}, "definitions": {"valence_offset_eV": "The film's valence edge less the substrate's.", "conduction_offset_eV": "The film's conduction edge less the substrate's.", "work_of_separation_J_per_m2": "The energy to part the interface into two relaxed slabs, with the film still strained.", "shortest_distance_across_A": "The shortest distance between an atom of the substrate and one of the film.", "interface_dipole_eV": "How far joining raises the film's levels against the substrate's, from where a common vacuum level puts them."}, "search": ["the learned potential PET-MAD, with D3's dispersion, relaxed 32 placings, and has a work of separation of 0.76 J/m² for this one", "ZrO₂ ends, before relaxing and in one cell of its face, in O, Zr at 0.7 Å, O at 1.5 Å, O at 2.9 Å", "SrZn₂P₂ ends, before relaxing and in one cell of its face, in Zn, P at 0.7 Å, Sr at 2.6 Å"], "other_endings": [], "bonding": "shortest distance across 2.03 Å (Zn–O, the film's atom first); contacts within 1.17 times their covalent radii and 0.7 Å of both atoms' shortest: Zn–O 2.2 per nm² at 2.03 Å, Zn–Zr 2.2 per nm² at 3.45 Å", "structure": {"cell_A": [[7.185, 0.0, 0.0], [-3.593, 6.223, 0.0], [0.0, 0.0, 60.48]], "symbols": "O Zr O O Zr O O Zr O O Zr O O Zr O O Zr O O Zr O O Zr O O Zr O O Zr O O Zr O O Zr O O Zr O O Zr O O Zr O O Zr O O Zr O O Zr O O Zr O O Zr O O Zr O O Zr O O Zr O O Zr O O Zr O O Zr O O Zr O O Zr O Zn P Sr P Zn Zn P Sr P Zn Zn P Sr P Zn Zn P Sr P Zn Zn P Sr P Zn Zn P Sr P Zn Zn P Sr P Zn Zn P Sr P Zn Zn P Sr P Zn Zn P Sr P Zn Zn P Sr P Zn Zn P Sr P Zn", "substrate_atoms": 84, "positions_from_the_learned_potential_A": [[0.0, 2.07, 6.59], [3.59, 6.21, 7.39], [1.8, 1.04, 8.13], [3.59, 6.22, 9.54], [1.79, 1.03, 10.28], [0.0, 2.07, 11.01], [1.8, 1.04, 12.48], [0.0, 2.07, 13.21], [-0.0, 0.0, 13.95], [0.0, 2.07, 15.41], [-0.0, 0.0, 16.15], [1.8, 1.04, 16.88], [-0.0, 0.0, 18.35], [1.8, 1.04, 19.08], [0.0, 2.07, 19.81], [1.88, 1.0, 21.27], [-0.02, 2.12, 21.96], [0.07, 0.17, 22.75], [-0.07, 2.19, 24.35], [-0.03, 0.18, 24.84], [1.8, 1.04, 25.58], [-1.79, 5.19, 6.59], [5.39, 3.1, 7.39], [0.0, 4.15, 8.13], [5.39, 3.11, 9.54], [-0.0, 4.15, 10.28], [-1.8, 5.18, 11.01], [-0.0, 4.15, 12.48], [-1.8, 5.19, 13.21], [5.39, 3.11, 13.95], [-1.8, 5.19, 15.41], [-1.8, 3.11, 16.15], [-0.0, 4.15, 16.88], [-1.8, 3.11, 18.35], [-0.0, 4.15, 19.08], [-1.8, 5.19, 19.81], [0.01, 4.22, 21.26], [-1.8, 5.18, 22.02], [-1.73, 3.11, 22.71], [-2.02, 5.05, 24.32], [5.23, 3.04, 24.91], [0.23, 4.4, 25.84], [3.6, 2.07, 6.59], [-0.0, 6.21, 7.39], [5.39, 1.04, 8.13], [0.0, 6.22, 9.54], [5.38, 1.03, 10.28], [3.59, 2.07, 11.01], [5.39, 1.04, 12.48], [3.59, 2.07, 13.21], [3.59, 0.0, 13.95], [3.59, 2.07, 15.41], [3.59, 0.0, 16.15], [5.39, 1.04, 16.88], [3.59, 0.0, 18.35], [5.39, 1.04, 19.08], [3.59, 2.07, 19.81], [5.31, 0.98, 21.32], [3.57, 2.07, 21.96], [-0.02, 6.09, 22.94], [3.58, 2.15, 24.05], [3.51, 0.03, 25.01], [5.29, 0.94, 25.6], [1.8, 5.19, 6.59], [1.79, 3.1, 7.39], [3.59, 4.15, 8.13], [1.8, 3.11, 9.54], [3.59, 4.15, 10.28], [1.8, 5.18, 11.01], [3.59, 4.15, 12.48], [1.8, 5.19, 13.21], [1.8, 3.11, 13.95], [1.8, 5.19, 15.41], [1.8, 3.11, 16.15], [3.59, 4.15, 16.88], [1.8, 3.11, 18.35], [3.59, 4.15, 19.08], [1.8, 5.19, 19.81], [3.57, 4.15, 21.37], [1.78, 5.17, 22.01], [1.68, 3.05, 22.74], [2.14, 5.04, 24.14], [1.81, 3.14, 24.92], [3.56, 3.55, 26.07], [-0.92, 2.91, 53.89], [0.27, 0.84, 53.56], [1.47, 2.91, 51.52], [-0.92, 2.91, 49.6], [0.28, 0.84, 48.95], [-0.92, 2.91, 47.11], [0.28, 0.84, 46.46], [1.47, 2.91, 44.53], [-0.92, 2.91, 42.6], [0.28, 0.84, 41.95], [-0.92, 2.91, 40.11], [0.28, 0.84, 39.46], [1.47, 2.91, 37.52], [-0.92, 2.91, 35.59], [0.28, 0.84, 34.94], [-0.92, 2.91, 33.1], [0.28, 0.84, 32.46], [1.49, 2.93, 30.48], [-0.94, 2.87, 28.54], [0.3, 0.84, 28.26], [2.67, 4.99, 53.89], [3.87, 2.91, 53.56], [-2.12, 4.99, 51.52], [2.67, 4.99, 49.6], [3.87, 2.91, 48.95], [2.67, 4.99, 47.11], [3.87, 2.91, 46.46], [-2.12, 4.99, 44.53], [2.67, 4.99, 42.6], [3.87, 2.91, 41.95], [2.67, 4.99, 40.11], [3.87, 2.91, 39.46], [-2.12, 4.99, 37.52], [2.67, 4.99, 35.59], [3.87, 2.91, 34.94], [2.67, 4.99, 33.1], [3.87, 2.92, 32.48], [-2.09, 4.96, 30.48], [2.66, 5.04, 28.66], [3.8, 2.97, 27.99], [2.67, 0.84, 53.89], [0.27, 4.98, 53.56], [5.07, 0.84, 51.52], [2.67, 0.84, 49.6], [0.28, 4.98, 48.95], [2.67, 0.84, 47.11], [0.28, 4.99, 46.46], [5.07, 0.84, 44.53], [2.67, 0.84, 42.6], [0.28, 4.98, 41.95], [2.67, 0.84, 40.11], [0.28, 4.99, 39.46], [5.07, 0.84, 37.52], [2.67, 0.84, 35.59], [0.28, 4.98, 34.94], [2.67, 0.84, 33.1], [0.28, 4.98, 32.47], [5.03, 0.85, 30.51], [2.7, 0.81, 28.58], [0.31, 4.87, 27.95]], "relaxed_positions_A": [[0.0, 2.07, 6.59], [3.59, 6.21, 7.39], [1.8, 1.04, 8.13], [3.59, 6.22, 9.54], [1.79, 1.03, 10.28], [0.0, 2.07, 11.01], [1.8, 1.04, 12.48], [0.0, 2.07, 13.21], [0.0, 0.0, 13.95], [0.0, 2.07, 15.41], [0.0, 0.0, 16.15], [1.8, 1.04, 16.88], [0.0, 0.0, 18.35], [1.8, 1.04, 19.08], [0.0, 2.07, 19.81], [1.89, 1.0, 21.26], [-0.03, 2.13, 22.0], [0.06, 0.16, 22.72], [-0.08, 2.17, 24.31], [-0.05, 0.18, 24.85], [1.78, 1.04, 25.55], [-1.79, 5.19, 6.59], [5.39, 3.1, 7.39], [0.0, 4.15, 8.13], [5.39, 3.11, 9.54], [-0.0, 4.15, 10.28], [-1.8, 5.18, 11.01], [0.0, 4.15, 12.48], [-1.8, 5.19, 13.21], [5.39, 3.11, 13.95], [-1.8, 5.19, 15.41], [-1.8, 3.11, 16.15], [0.0, 4.15, 16.88], [-1.8, 3.11, 18.35], [0.0, 4.15, 19.08], [-1.8, 5.19, 19.81], [0.01, 4.23, 21.24], [-1.8, 5.18, 22.06], [-1.72, 3.11, 22.69], [-2.05, 5.04, 24.3], [5.26, 3.07, 24.99], [0.17, 4.36, 25.75], [3.6, 2.07, 6.59], [-0.0, 6.21, 7.39], [5.39, 1.04, 8.13], [0.0, 6.22, 9.54], [5.38, 1.03, 10.28], [3.59, 2.07, 11.01], [5.39, 1.04, 12.48], [3.59, 2.07, 13.21], [3.59, 0.0, 13.95], [3.59, 2.07, 15.41], [3.59, 0.0, 16.15], [5.39, 1.04, 16.88], [3.59, 0.0, 18.35], [5.39, 1.04, 19.08], [3.59, 2.07, 19.81], [5.3, 0.98, 21.31], [3.57, 2.07, 21.99], [-0.03, 6.1, 22.95], [3.6, 2.17, 24.06], [3.51, 0.03, 25.03], [5.27, 0.93, 25.59], [1.8, 5.19, 6.59], [1.79, 3.1, 7.39], [3.59, 4.15, 8.13], [1.8, 3.11, 9.54], [3.59, 4.15, 10.28], [1.8, 5.18, 11.01], [3.59, 4.15, 12.48], [1.8, 5.19, 13.21], [1.8, 3.11, 13.95], [1.8, 5.19, 15.41], [1.8, 3.11, 16.15], [3.59, 4.15, 16.88], [1.8, 3.11, 18.35], [3.59, 4.15, 19.08], [1.8, 5.19, 19.81], [3.56, 4.15, 21.36], [1.78, 5.17, 22.04], [1.68, 3.05, 22.74], [2.14, 5.03, 24.14], [1.81, 3.13, 24.92], [3.55, 3.54, 26.06], [-0.92, 2.92, 53.87], [0.28, 0.84, 53.54], [1.48, 2.92, 51.5], [-0.91, 2.92, 49.58], [0.29, 0.84, 48.93], [-0.91, 2.92, 47.09], [0.28, 0.84, 46.44], [1.48, 2.92, 44.51], [-0.91, 2.92, 42.58], [0.29, 0.84, 41.93], [-0.91, 2.92, 40.09], [0.28, 0.84, 39.44], [1.48, 2.92, 37.5], [-0.91, 2.92, 35.57], [0.29, 0.84, 34.92], [-0.91, 2.92, 33.08], [0.29, 0.84, 32.42], [1.5, 2.93, 30.49], [-0.94, 2.87, 28.4], [0.32, 0.84, 28.22], [2.68, 4.99, 53.87], [3.87, 2.92, 53.54], [-2.11, 4.99, 51.5], [2.68, 4.99, 49.58], [3.88, 2.92, 48.93], [2.68, 4.99, 47.09], [3.88, 2.92, 46.44], [-2.11, 4.99, 44.51], [2.68, 4.99, 42.58], [3.88, 2.92, 41.93], [2.68, 4.99, 40.09], [3.88, 2.92, 39.44], [-2.11, 4.99, 37.5], [2.68, 4.99, 35.57], [3.88, 2.92, 34.92], [2.68, 4.99, 33.08], [3.87, 2.92, 32.43], [-2.09, 4.96, 30.49], [2.66, 5.06, 28.58], [3.79, 2.97, 28.0], [2.68, 0.84, 53.87], [0.28, 4.99, 53.54], [5.07, 0.84, 51.5], [2.68, 0.84, 49.58], [0.29, 4.99, 48.93], [2.68, 0.84, 47.09], [0.28, 4.99, 46.44], [5.08, 0.84, 44.51], [2.68, 0.84, 42.58], [0.29, 4.99, 41.93], [2.68, 0.84, 40.09], [0.28, 4.99, 39.44], [5.08, 0.84, 37.5], [2.68, 0.84, 35.57], [0.29, 4.99, 34.92], [2.68, 0.84, 33.08], [0.28, 4.99, 32.43], [5.04, 0.86, 30.52], [2.72, 0.8, 28.5], [0.3, 4.9, 27.99]], "largest_force_eV_per_A": 0.023}, "run_times": ["structure search with the learned potential PET-MAD and D3 (144 atoms): 461 s on 16 vCPUs (AMD EPYC).", "r²SCAN+rVV10 potentials and edges of a bulk crystal in our DFT code, 2 runs (3 to 5 atoms): 3 to 5 s each on 16 vCPUs (AMD EPYC).", "HSE06 band edges of a bulk crystal in our DFT code, 2 runs (3 to 5 atoms): 7 to 10 s each on 16 vCPUs (Intel Xeon).", "r²SCAN+rVV10 relaxation of a slab in our DFT code, 3 runs (60 to 144 atoms): 46 to 1,154 s each on 16 vCPUs (AMD EPYC).", "r²SCAN+rVV10 single point of a slab in our DFT code, 3 runs (60 to 144 atoms): 47 to 277 s each on 16 vCPUs (AMD EPYC, Intel Xeon)."]}